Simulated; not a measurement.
{"reaction": "Ni(CH2CHCH2)Cp + SiF4 → NiCpF + SiF3CH2CHCH2", "what": "Exchange of ligands in the gas: CH2CHCH2 on Ni changes places with F on the Si of SiF4.", "abbreviations": {"Cp": "cyclopentadienyl, C5H5", "CH2CHCH2": "allyl"}, "about": "One reaction of two uncharged molecules in the gas. The first is a precursor for atomic layer or chemical vapour deposition, a fragment of one or the product of its earlier exchanges, and the other a co-reactant, etchant, by-product or radical that it may meet. Such reactions run where doses overlap, and are only analogues of those on a surface. The reaction was listed by rule, so the same pair may react faster in another way, and its molecules may never have been made. Each is taken as a monomer, though some, such as BH3 and many of Al's, dimerise. Formulas show which atoms are joined, and no multiple bonds.", "method": {"program": "PySCF 2.15.1, in Gaussian basis sets with density fitting. Elements beyond Kr have scalar-relativistic core potentials, and lighter ones no relativity.", "search": "The learned potential OrbMol-v2 searched each molecule's shapes, conformers and spins. It sought the path from random guesses with the bonds half made, and by drawing the free molecules together, and followed each saddle down on both sides. Isomers of one complex are taken to interconvert freely.", "structures": "The lowest few forms of each molecule and the lowest path's saddles were relaxed in ωB97X-D3(BJ), in def2-TZVP with def2-SVP on C and H. So were that path's intermediates, and the reactants' complex and the deepest one where the potential binds them by over 34 kJ/mol, in one whole spin. That functional also gave the harmonic vibrations (by finite differences), the dipoles, the Mayer bond orders and the Hirshfeld charges, whose free atoms are spherical, spin-restricted Hartree–Fock ones.", "energies": "Single points on those structures in def2-TZVPD, with no counterpoise correction. ωB97M-V is the main method, and each molecule has the spin that is lowest in it. Open shells are unrestricted, and so is a singlet saddle, pair's complex or molecule with a partly filled d shell, where ωB97X-D3(BJ) finds that lower. Those states were tested for stability only in that functional, from which the others start. The d⁰ molecules of Cr, Ru and Os were tested too, unless a doubt says otherwise, but are taken as open shells only where all four functionals prefer that by 8 kJ/mol or more, since exact exchange favours it. Other singlet molecules are restricted and untested. r²SCAN has no exact exchange, and usually puts barriers too low. Spin–orbit coupling is left out, but for the levels of free O, OH and halogen atoms, which are from separate first-order PBE0 runs in our DFT code.", "CCSD(T)": "On restricted Hartree–Fock orbitals with a frozen core, in def2-TZVPP, plus MP2's change on going to def2-QZVPP. It isn't extrapolated to a complete basis. Transition metals' outer s and p shells, and the d shells of Ga to Br and In to I, are correlated in these valence bases with no counterpoise correction, which overbinds their saddles and complexes (by up to 26 kJ/mol, or 39%, in a few tests in MP2).", "thermal_terms": "Ideal gases at 1 bar, of rigid rotors with unscaled harmonic vibrations, each in one conformer. The entropy of modes under about 100 cm⁻¹ is damped by Grimme's formula. All the methods share these terms.", "rates": "Transition-state theory from the free reactants over each saddle, with Eckart's tunnelling. That is in series with their meeting, as hard spheres 5 Å across, and with the products' parting, by detailed balance with such a meeting (or for a single product, with its falling apart at kT/h). They're forward rates, in the limit of high pressure, with any complex in a steady state. An error of 10 kJ/mol changes one eightfold at 300 °C. The shared entropies' error can be tenfold too, and isn't in the spread."}, "known_errors": ["Against measurements on small molecules, ωB97M-V missed three of our five marks. Its reaction enthalpies are off by 7 kJ/mol on average (8%) in 27 cases with no transition metal, which passed, and by 20 (24%) in 14 with one, which missed. Its 16 rates of abstraction are off threefold on average, which passed. Its 12 other rates are off twentyfold, and their changes between like cases by 106%, which missed. The worst are its only two of transition metals: Ti(NMe2)4 with NH3 is ten million times too slow, for no known reason, and Fe(CO)4 with H2, which changes spin, 20,000 times too fast. Its 20 activation energies are off by 7 kJ/mol (42%), which missed. In that order CCSD(T), which lacks that Ti case, is off by 6%, 16%, elevenfold, eightfold and 21%. Four more cases have no calculated rate. Nearly all the rates are of silanes and germanes, and none is of Mo, W, Ru, Rh or Ir, nor of an exchange between centres, a silylation, an addition to an oxo or a transfer of O.", "In 47 random cases with a rate, most of them small, a separate search from other random starts gave one over ten times higher in 1 (2%), by 300,000 times, and over ten times lower in 2.", "DFT refines only the potential's lowest saddle for a stage, unless that fails. "], "molecules": {"Ni(CH2CHCH2)Cp": {"spin": "singlet", "reacting_bonds": ["Ni–C 1.94 Å, order 0.55; summed over that group's 3 donor atoms, 1.96"], "charges_e": ["Ni +0.10"], "dipole_D": 0.98, "symmetry_number": 1}, "SiF4": {"spin": "singlet", "reacting_bonds": ["Si–F 1.57 Å, order 1.20"], "charges_e": ["Si +0.69"], "dipole_D": 0.0, "symmetry_number": 12}, "NiCpF": {"spin": "triplet", "reacting_bonds": ["Ni–F 1.76 Å, order 0.82"], "charges_e": ["Ni +0.34"], "dipole_D": 3.84, "symmetry_number": 5}, "SiF3CH2CHCH2": {"spin": "singlet", "reacting_bonds": ["Si–C 1.84 Å, order 1.10"], "charges_e": ["Si +0.58"], "dipole_D": 2.26, "symmetry_number": 1}}, "reaction_enthalpy_at_298_K_kJ_mol": {"ωB97M-V": 110.8, "PW6B95-D3(BJ)": 113.8, "PBE0-D3(BJ)": 110.0, "r²SCAN-D4": 160.3, "CCSD(T)": 183.8, "range": "73.8 kJ/mol, 54% of their mean size", "signs": "agree"}, "of_which_zero_point_kJ_mol": -4.6, "reaction_entropy_at_298_K_J_mol_K": 56.0, "ωB97M-V_reaction_free_energy_at_1_bar_kJ_mol": {"100 °C": 90.7, "200 °C": 86.4, "300 °C": 82.2, "400 °C": 78.2}, "paths": [{"whole_spin": "singlet", "tries": 80, "path": "The lowest found. A lower one may exist.", "stages": [{"saddle_between": "the reactants' complex and an intermediate with both the old and the new bonds, by descents on the potential, whose saddle is like this one", "imaginary_mode_cm-1": "141i", "enthalpy_over_the_free_reactants_at_298_K_kJ_mol": {"ωB97M-V": 122.6, "PW6B95-D3(BJ)": 112.8, "PBE0-D3(BJ)": 118.5, "r²SCAN-D4": 127.7, "range": "14.9 kJ/mol, 12% of their mean size", "signs": "agree"}, "of_which_zero_point_kJ_mol": 0.9, "entropy_at_298_K_J_mol_K": -169.0, "parting": ["Ni–C 2.01 Å, order 0.48; summed over that group's 3 donor atoms, 1.42", "Si–F 1.70 Å, order 0.84"], "forming": ["Ni–F 2.26 Å, order 0.17", "Si–C 2.10 Å, order 0.68"], "other_bonds_between_the_two": ["Ni–Si 2.70 Å, order 0.16"], "charge_on_the_first_reactants_atoms_e": 0.42, "spin_on_them": -0.01, "structure_Å": "Ni 0.00 0.00 0.00; C -2.19 -0.67 -0.04; H -2.73 -1.42 0.56; H -2.82 -0.33 -0.86; C -1.77 0.46 0.83; H -2.09 1.46 0.53; C -0.92 0.34 1.91; H -0.68 -0.63 2.34; H -0.63 1.23 2.47; C 1.89 -0.35 -0.97; H 2.37 -1.33 -0.97; C 0.91 0.09 -1.92; H 0.56 -0.49 -2.77; C 0.51 1.41 -1.58; H -0.22 2.02 -2.11; C 1.16 1.75 -0.37; H 1.04 2.67 0.19; C 2.05 0.66 0.00; H 2.69 0.63 0.87; F -1.98 -2.06 -2.14; Si -1.14 -2.33 -0.77; F 0.17 -2.82 -1.59; F -0.18 -2.17 0.63; F -1.98 -3.58 -0.22"}, {"imaginary_mode_cm-1": "55i", "enthalpy_over_the_free_reactants_at_298_K_kJ_mol": {"ωB97M-V": 107.6, "PW6B95-D3(BJ)": 110.5, "PBE0-D3(BJ)": 107.6, "r²SCAN-D4": 124.8, "range": "17.2 kJ/mol, 15% of their mean size", "signs": "agree"}, "of_which_zero_point_kJ_mol": 0.4, "entropy_at_298_K_J_mol_K": -151.4, "parting": ["Ni–C 2.19 Å, order 0.40; summed over that group's 3 donor atoms, 0.80", "Si–F 3.33 Å, order 0.03"], "forming": ["Ni–F 1.82 Å, order 0.71", "Si–C 1.85 Å, order 1.08"], "charge_on_the_first_reactants_atoms_e": 0.32, "spin_on_them": -0.02, "structure_Å": "Ni 0.00 0.00 0.00; C -2.43 -1.77 -0.06; H -1.76 -2.59 -0.37; H -3.32 -2.24 0.39; C -1.80 -0.87 0.96; H -2.34 0.06 1.17; C -0.71 -1.15 1.73; H -0.19 -2.11 1.66; H -0.43 -0.49 2.55; C 1.55 -1.43 -0.41; H 1.58 -2.44 0.00; C 0.98 -1.06 -1.66; H 0.45 -1.72 -2.36; C 1.12 0.34 -1.79; H 0.71 0.96 -2.58; C 1.88 0.82 -0.66; H 2.14 1.86 -0.47; C 2.17 -0.27 0.18; H 2.70 -0.25 1.13; F -4.00 0.32 -1.14; Si -3.09 -0.89 -1.56; F -4.00 -1.92 -2.35; F -1.99 -0.41 -2.59; F -1.14 1.41 -0.14"}], "lowest_complexes_found": [{"what": "an intermediate with both the old and the new bonds", "enthalpy_over_the_free_reactants_at_298_K_kJ_mol": {"ωB97M-V": 53.6, "PW6B95-D3(BJ)": 58.5, "PBE0-D3(BJ)": 59.5, "r²SCAN-D4": 59.2, "range": "5.9 kJ/mol, 10% of their mean size", "signs": "agree"}, "entropy_at_298_K_J_mol_K": -168.8, "parting": ["Ni–C 2.03 Å, order 0.63; summed over that group's 3 donor atoms, 1.22", "Si–F 1.90 Å, order 0.51"], "forming": ["Ni–F 1.87 Å, order 0.45", "Si–C 1.90 Å, order 0.99"], "charge_on_the_first_reactants_atoms_e": 0.39}]}, {"whole_spin": "triplet", "tries": 192, "path": "The lowest found. A lower one may exist.", "stages": [{"imaginary_mode_cm-1": "177i", "enthalpy_over_the_free_reactants_at_298_K_kJ_mol": {"ωB97M-V": 93.5, "PW6B95-D3(BJ)": 91.3, "PBE0-D3(BJ)": 91.2, "r²SCAN-D4": 123.1, "range": "31.9 kJ/mol, 32% of their mean size", "signs": "agree"}, "of_which_zero_point_kJ_mol": -1.3, "entropy_at_298_K_J_mol_K": -142.6, "parting": ["Ni–C 2.01 Å, order 0.80; summed over that group's 3 donor atoms, 0.95", "Si–F 1.61 Å, order 1.00"], "forming": ["Ni–F 2.35 Å, order 0.11", "Si–C 2.46 Å, order 0.42"], "charge_on_the_first_reactants_atoms_e": 0.16, "spin_on_them": 1.96, "structure_Å": "Ni 0.00 0.00 0.00; C -3.27 -1.19 0.55; H -3.04 -1.98 1.27; H -4.24 -1.25 0.04; C -2.63 0.02 0.62; H -3.02 0.82 -0.02; C -1.43 0.35 1.36; H -1.23 -0.32 2.22; H -1.36 1.41 1.63; C 1.92 -0.14 -0.97; H 2.62 -0.96 -0.79; C 0.91 -0.10 -1.96; H 0.67 -0.90 -2.67; C 0.21 1.14 -1.84; H -0.64 1.45 -2.45; C 0.82 1.88 -0.79; H 0.50 2.86 -0.44; C 1.86 1.09 -0.24; H 2.51 1.37 0.59; F -1.28 -2.95 -2.53; Si -2.09 -2.23 -1.35; F -0.87 -2.16 -0.29; F -2.52 -0.91 -2.12; F -3.20 -3.33 -1.06"}, {"no_barrier": "On the potential the free products can fall together into an intermediate with both the old and the new bonds with no barrier. ωB97X-D3(BJ) single points at 16 places on that approach, from -30 to -88 kJ/mol over those molecules in their lowest spins, show none over 4 kJ/mol, though one between two of them wouldn't show, and that functional and basis tend to bind more than ωB97M-V does."}]}], "rates": {"whole_spin": "triplet", "°C": [100, 200, 300, 400], "log10_rate_constant_cm3_per_molecule_and_s": {"ωB97M-V": [-27.1, -24.2, -22.4, -21.0], "PW6B95-D3(BJ)": [-26.8, -24.0, -22.2, -20.9], "PBE0-D3(BJ)": [-26.8, -24.0, -22.2, -20.9], "r²SCAN-D4": [-31.2, -27.5, -25.1, -23.3], "range": [4.4, 3.5, 2.9, 2.4]}, "ωB97M-V_log10_chance_per_collision": [-17.5, -14.7, -12.9, -11.6], "ωB97M-V_limited_at_300_°C_by": "a saddle", "ωB97M-V_tunnelling_factor_at_the_highest_saddle": [1.0, 1.0, 1.0, 1.0]}, "doubts": ["Some of these results are doubtful; see the notes after them."], "notes_on_the_results": {"doubts": ["CCSD(T) is unsure for Ni(CH2CHCH2)Cp, whose T1 diagnostic is 0.048.", "The singlet saddle mixes spins (⟨S²⟩ is 0.74 in ωB97M-V, for 0), so one determinant describes it poorly, and nothing was projected out.", "The singlet saddle mixes spins (⟨S²⟩ is 0.49 in ωB97M-V, for 0), so one determinant describes it poorly, and nothing was projected out.", "The rate is the triplet path's, which the reactants in their lowest spins can reach only by a change of spin. That crossing wasn't calculated, and can make it far slower.", "The singlet path, which the reactants enter with no crossing, gives a log10 rate constant of -26.2 at 300 °C in ωB97M-V, which is what would remain if they never crossed on the way in."]}, "run_times": ["search over shapes, conformers and spins, with the learned potential OrbMol-v2, 4 runs (5 to 19 atoms): 18 to 191 s each on 4 vCPUs (AMD EPYC, Intel Xeon).", "ωB97X-D3(BJ) relaxations and vibrations, and single points in four functionals, in PySCF, 4 runs (5 to 19 atoms): 58 to 1,217 s each on 8 vCPUs (AMD EPYC, Intel Xeon).", "search for a reaction's path, with the learned potential OrbMol-v2, 3 runs (24 atoms): 587 to 1,226 s each on 16 vCPUs (AMD EPYC, Intel Xeon).", "ωB97X-D3(BJ) saddle search and vibrations, and single points in four functionals, in PySCF, 3 runs (24 atoms): 6,511 to 9,403 s each on 16 vCPUs (AMD EPYC, Intel Xeon).", "ωB97X-D3(BJ) relaxation of a complex, its vibrations, and single points in four functionals, in PySCF (24 atoms): 6,881 s on 16 vCPUs (AMD EPYC).", "ωB97X-D3(BJ) single points along a path, in PySCF (24 atoms): 4,580 s on 16 vCPUs (AMD EPYC).", "CCSD(T) in a triple-zeta basis, and MP2 in that and a quadruple-zeta one, in PySCF, 2 runs (12 to 19 atoms): 6,221 to 6,259 s each on 32 vCPUs (AMD EPYC).", "CCSD(T) in a triple-zeta basis, and MP2 in that and a quadruple-zeta one, in PySCF (5 atoms): 86 s on 8 vCPUs (AMD EPYC).", "CCSD(T) in a triple-zeta basis, and MP2 in that and a quadruple-zeta one, in PySCF (12 atoms): 1,603 s on 16 vCPUs (AMD EPYC)."]}